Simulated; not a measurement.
{"series": "Pairs of C on a site of Si with a defect on a site of Si in silicon, at the charge -1", "what_changes": "the partner", "about": "These values are gathered from the members' own records, and the series may have further members that aren't given here. A pair of members is compared in the methods that have both. The methods disagree on it if two put it in opposite orders, each by more than any stated margin, and it's otherwise too close to tell if one is within that margin. Signs are counted likewise. A percentage is null where the mean size is within the margin. Agreement between methods doesn't show that they're right.", "quantities": [{"quantity": "the relaxation volume with the Fermi level tied to the valence band's edge, in Å³", "methods_and_checks": ["Plane-wave PAW DFT, from supercells' stresses, with each method on its own lattice. Against measurements, and as a share of their mean size, HSE06 missed the volumes of 12 dopants in Si, Ge, GaAs and diamond by 20% on average, the pressure shifts of 16 levels in Si, Ge, GaAs and InP by 19%, and the traceless dipoles of 6 defects in Si and diamond by 26%, with every clear sign right. Most of those levels' shifts are largely the band's own. No other host was checked, and so no oxide or nitride."], "members": [{"member": "Al on a site of Si", "HSE06": -20.7, "DD-r²SCAN": -20.3, "r²SCAN": -20.4}, {"member": "As on a site of Si", "HSE06": -16.5, "DD-r²SCAN": -16.3, "r²SCAN": -16.5}, {"member": "Au on a site of Si", "HSE06": -21.7, "DD-r²SCAN": -21.5, "r²SCAN": -21.6}, {"member": "Bi on a site of Si", "HSE06": -6.8, "DD-r²SCAN": -6.3, "r²SCAN": -6.4}, {"member": "Ga on a site of Si", "HSE06": -21.6, "DD-r²SCAN": -21.6, "r²SCAN": -21.7}, {"member": "In on a site of Si", "HSE06": -12.9, "DD-r²SCAN": -12.6, "r²SCAN": -12.6}, {"member": "N on a site of Si", "HSE06": -37.9, "DD-r²SCAN": -37.7, "r²SCAN": -37.7}, {"member": "Pt on a site of Si", "HSE06": -28.0, "DD-r²SCAN": -27.4, "r²SCAN": -27.5}, {"member": "Zn on a site of Si", "HSE06": -21.6, "DD-r²SCAN": -22.1, "r²SCAN": -22.6}, {"member": "a vacancy of Si", "HSE06": -32.6, "DD-r²SCAN": -31.5, "r²SCAN": -31.4}], "agreement": {"margin": 0.7, "all methods": {"on_each_member's_sign": {"agree": 10, "disagree": 0}, "on_each_pair's_order": {"agree": 42, "disagree": 0, "too_close_to_tell": 3}}, "DD-r²SCAN against HSE06": {"on_each_member's_sign": {"agree": 10, "disagree": 0}, "on_each_pair's_order": {"agree": 42, "disagree": 0, "too_close_to_tell": 3}, "mean_difference": 0.3, "mean_absolute_difference_as_percent_of_the_mean_size": 1.8, "mean_absolute_difference_in_changes_between_members_as_percent_of_their_mean_size": 4.3}, "r²SCAN against HSE06": {"on_each_member's_sign": {"agree": 10, "disagree": 0}, "on_each_pair's_order": {"agree": 42, "disagree": 0, "too_close_to_tell": 3}, "mean_difference": 0.19, "mean_absolute_difference_as_percent_of_the_mean_size": 1.9, "mean_absolute_difference_in_changes_between_members_as_percent_of_their_mean_size": 5.6}}}]}